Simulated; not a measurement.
{"formula": "Fr2CrS2", "space_group": "Ibam", "property": "magnetic ground state among collinear orders", "method": {"name": "r²SCAN+rVV10", "program": "dft", "known_error": "On insulators without a U in our tests, it told rightly whether a magnet has a net moment or is an antiferromagnet in 124 of 135, missed measured ordered moments by 0.4 μB on average, and gave an order to 9 of 22 that really have none."}, "notes": ["The moments are spins alone, and a site's is that within a sphere whose radius is about 0.4 of its atom's shortest bond.", "The values with spin–orbit coupling rest on a further run, with no atom moved and the spins started along c. All the others leave it out.", "Nearly all the compounds of Fr from which the hull is built are copies of like elements' compounds, so a missing competing phase is likelier than usual.", "Without a U, the gap in r²SCAN+rVV10 of a compound with moments on an open d shell can be several times too narrow."], "caution": "Some of these results are doubtful; see the notes after them.", "values": {"magnetic_order": "antiferromagnetic", "kind_of_order_is_decided_in_this_method": true, "net_moment_μB_per_formula_unit": 0.0, "site_moments_μB": {"Cr": [3.19, -3.19]}, "with_spin_orbit": {"sizes_of_spin_moments_μB": {"Cr": 3.19}}, "without_it_on_the_same_k_points": {"sizes_of_spin_moments_μB": {"Cr": 3.19}}, "list_of_orders": [{"order": "the ground state's order (spins opposed in all of the Cr–Cr pairs at 3.25 Å, none at 7.23 Å and all at 8.00 Å)", "energy_meV_per_magnetic_atom": -108}, {"order": "spins opposed in all of the Cr–Cr pairs at 3.25 Å, all at 7.23 Å and half at 8.00 Å", "energy_meV_per_magnetic_atom": -107}, {"order": "spins opposed in all of the Cr–Cr pairs at 3.25 Å, none at 7.23 Å and none at 8.00 Å", "energy_meV_per_magnetic_atom": -107}, {"order": "spins opposed in half of the Cr–Cr pairs at 3.25 Å, all at 7.23 Å and half at 8.00 Å", "energy_meV_per_magnetic_atom": -12.4}, {"order": "parallel spins", "energy_meV_per_magnetic_atom": 0}]}, "structure": {"cell": {"a": 7.196, "b": 14.343, "c": 6.464}, "sites": [["Fr", "8j", 0.1586, 0.3505, 0], ["Cr", "4a", 0, 0, 0.25], ["S", "8j", 0.144, 0.1009, 0]], "relaxed_in": "r²SCAN+rVV10", "starting_structure": "a guess, made by putting other elements into another crystal's structure, with its cell estimated from like compounds, by learned potentials and a fit to DFT's volumes"}, "ground_state": {"method": "r²SCAN+rVV10", "program": "dft", "energy_above_hull_meV_per_atom": 6}, "notes_on_the_results": {"notes": ["By their coarse meshes of k-points, the list's energies can be several meV off.", "Spins are opposed in all of the Cr–Cr pairs at 3.23 Å. The spins form alternating (011) layers, 2.9 Å apart.", "This is the lowest state found from eight collinear starts. The list's distances and energies, per Cr, are from rougher runs with fewer k-points, on the structure relaxed from parallel spins. With the two compared states relaxed and with the full k-points, this state lies 137 meV per Cr below parallel spins. The list leaves out further states, from −12.0 up. In the list, the state at 0 is a metal."]}}